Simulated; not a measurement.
{"formula": "Cs5PaS5", "space_group": "C2", "property": "Bader charges", "method": {"name": "r²SCAN+rVV10, with Bader's analysis of the density", "program": "our DFT code", "known_error": "In our tests on over 100 crystals, our DFT code's and VASP's mean charges of an element differed by 0.01 e in the median, and by about 0.3 e at most, in perchlorates, where our DFT code's match a calculation with all the electrons."}, "notes": ["A Bader charge is not an oxidation state: in a salt it's usually smaller, and in an alloy it also counts how the atoms share the space.", "Our own script averages the atoms' charges, and gives any maximum of the density on a bond between two like atoms of a non-metal or metalloid to those atoms.", "The values leave out spin–orbit coupling.", "The remaining notes are on the crystal's structure and ground state.", "Few compounds of Pa have been made, so a missing competing phase is likelier than usual.", "The gap in r²SCAN+rVV10 is typically 20 to 30% too narrow, by our tests.", "With spin–orbit coupling a gap in r²SCAN+rVV10 is usually too narrow, so it needn't be nearer the real one than the gap without."], "caution": "The crystal's structure or ground state is in some doubt; see the notes after the results.", "structure": {"cell": {"a": 15.334, "b": 6.575, "c": 8.933, "beta": 110.38}, "sites": [["Cs", "2a", 0, 0, 0], ["Cs", "4c", 0.168, 0.6192, 0.3171], ["Cs", "4c", 0.2014, 0.6504, 0.8081], ["Pa", "2b", 0, 0.183, 0.5], ["S", "2b", 0, 0.5745, 0.5], ["S", "4c", 0.129, 0.1212, 0.3757], ["S", "4c", 0.1292, 0.1536, 0.7861]], "relaxed_in": "r²SCAN+rVV10", "starting_structure": "a guess, made by putting other elements into another crystal's structure, and relaxing or resizing it with learned potentials"}, "values": {"mean_charges_e": {"Cs": 0.78, "Pa": 2.33, "S": -1.25}, "mean_basin_volumes_Å3": {"Cs": 39.2, "Pa": 21.1, "S": 37.2}}, "ground_state": {"method": "r²SCAN+rVV10", "program": "our DFT code", "energy_above_hull_meV_per_atom": 5, "magnetic_order": "none"}, "notes_on_the_results": {"notes": ["The basins leave out 5% of the cell, where the density is under 0.001 electrons per bohr³.", "The remaining notes are on the crystal's structure and ground state.", "The crystal's relaxation moved far from the starting structure."]}, "run_times": {"this_property": ["Our DFT code, r²SCAN+rVV10 single point with Bader charges (11 atoms, 96 k-points): 41 s on 16 vCPUs (Intel Xeon)."]}}